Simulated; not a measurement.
{"material": "P6/mmm HfB₂(10-11) on P2/c ScNbO₄(010)", "family": "metals on semiconductors and insulators", "design": {"substrate": "ScNbO4", "film": "HfB2", "fit": 1}, "method": "One abrupt interface between two stoichiometric slabs in vacuum, at 0 K, with the film strained to the substrate. Indices are on the axes of each space group's standard setting. Each crystal was relaxed beforehand in r²SCAN+rVV10 in VASP. The learned potential PET-MAD ranked its faces and endings, and with D3 chose the arrangement, and but for magnetic metals and some other magnets set the film's thinning and inner displacements and each slab's far face, which DFT holds as they are. r²SCAN+rVV10 in our DFT code (PAW, 480 eV, dipole correction) relaxed up to 6 Å on each side of the interface, and the same atoms of each slab alone, for up to three pairs of endings. The values are those of the pair with the highest work of separation less the cost of its two cuts, which is the potential's less what the bare slabs gain in DFT. Band edges are those of the unstrained bulk crystals in HSE06, plus any spin–orbit shift from r²SCAN in VASP, lined up by the atoms' potentials in each slab's middle, and followed to the interface along any field there.", "check_against_measurements": {"summary": "The barriers were compared with published measurements on 249 pairs, whatever face was measured and with a pair's two barriers related by its measured gap, and were 0.45 eV off for electrons and 0.53 for holes (root mean square), with the largest misses on wide gaps. Their differences between two substrates under one metal beat predicting none, though for electrons only narrowly without the gaps of over 5 eV, but those between two metals on one substrate didn't: they were 0.44 eV off against 0.38, though 70% of those measured at 0.2 eV or more had the right sign. The works were compared with those of 62 pairs, mostly from liquid drops on ceramics or glass and then raised by 28% (the median by which the solid metals' calculated surface energies exceed their liquids' measured surface tensions), and were 0.76 J/m² too high on average, most of all on nitrides, SiC and diamond, and their differences were worse than predicting none (1.04 against 0.54 J/m²). The dipole is unchecked. Where two metals' barriers were calculated to differ by 0.65 eV or more, the measured difference was typically a third of that, so a ranking of metals is the calculation's, and may not hold in real contacts. The 25 electron barriers that were calculated at 0.6 eV or less, with 1.5 eV or more for holes, were 0.5 eV too low on average. About a fifth of the library was added after this comparison: most of its magnets, ordered alloys and semimetals, every crystal of over 24 atoms, and those with Pr, Nd or a noble gas. Eleven electron barriers with those metals, seven of them Cr's, were then 0.77 eV off, or 0.43 without Cr on BN, which was 2.2 eV too low. Three more were stopped unfinished.", "properties": {"electron barrier": {"bar": "missed, with an error in a change of substrate of 0.63 eV, against a bar of 0.40 and 1.31 for predicting no change", "least_change_taken_as_resolved": "0.65 eV"}, "hole barrier": {"bar": "missed, with an error in a change of substrate of 0.80 eV, against a bar of 0.40 and 1.71 for predicting no change", "least_change_taken_as_resolved": "0.8 eV"}}, "failed": {"a barrier's change between two metals on one substrate": "an error of 0.44 eV, against a bar of 0.40 and 0.38 for predicting no change", "work of separation": "an error in a change of 1.04 J/m², against a bar of 0.45 and 0.54 for predicting no change"}}, "known_limit": "Against measurements of liquid metals on crystals with a gap, this method's works of separation did worse than predicting no change. They are those of ideal, clean faces, and can be many times the measured ones, above all on diamond, SiC and nitrides.", "warnings": ["Nothing tests how far the two crystals would react in time, or whether this interface could be grown. Other faces, endings or oxygen contents can give very different values."], "caution": "Some of these results are doubtful; see the notes after them.", "substrate": {"formula": "ScNbO4", "space_group": "P2/c", "lattice_lengths_A": [4.818, 5.673, 5.089], "face": "(010)", "cells_in_the_ending": 1, "outer_planes_before_relaxing": "O₂, Sc at 0.4 Å, Nb at 1.2 Å, O₂ at 1.6 Å", "on_the_relaxed_bare_face": "each element's outermost atom lies at a depth of 0.0 Å for O, 0.6 Å for Sc and 1.1 Å for Nb", "hse06_gap_eV": 5.14, "r2scan_rvv10_gap_without_spin_orbit_coupling_eV": 4.0, "spin_orbit_coupling_included": true, "bare_ionisation_energy_eV": 8.05, "bare_electron_affinity_eV": 2.92}, "film": {"formula": "HfB2", "space_group": "P6/mmm", "lattice_lengths_A": [3.133, 3.133, 3.475], "face": "(10-11)", "cells_in_the_ending": 1, "outer_planes_before_relaxing": "B, Hf at 0.4 Å, B at 0.7 Å, B at 2.1 Å", "on_the_relaxed_bare_face": "each element's outermost atom lies at a depth of 0.0 Å for B and 0.3 Å for Hf", "note": "The lattice lengths are the unstrained crystal's, and the bare levels the strained film's.", "bare_work_function_eV": 4.41}, "fit": "5 cells of HfB₂(10-11) on 3 of ScNbO₄(010), with [2-1-1-3] along [100], in 73.5 Å² and 234 atoms; the film is strained by +4.2% and +2.2% in the plane and −0.4% along its normal", "values": {"electron_barrier_eV": 1.05, "hole_barrier_eV": 4.09, "work_of_separation_J_per_m2": 1.46, "shortest_distance_across_A": 1.45, "interface_dipole_eV": 0.44}, "standard_errors": {}, "definitions": {"electron_barrier_eV": "The substrate's conduction edge less the Fermi level.", "hole_barrier_eV": "The Fermi level less the substrate's valence edge.", "work_of_separation_J_per_m2": "The energy to part the interface into two relaxed slabs, with the film still strained.", "shortest_distance_across_A": "The shortest distance between an atom of the substrate and one of the film.", "interface_dipole_eV": "How far joining raises the film's levels against the substrate's, from where a common vacuum level puts them."}, "search": ["the learned potential PET-MAD, with D3's dispersion, relaxed 32 placings, and has a work of separation of 1.77 J/m² for this one", "ScNbO₄ ends, before relaxing and in one cell of its face, in O₂, Sc at 0.4 Å, Nb at 1.2 Å, O₂ at 1.6 Å", "HfB₂ ends, before relaxing and in one cell of its face, in B, Hf at 0.4 Å, B at 0.7 Å, B at 2.1 Å"], "other_endings": [], "bonding": "shortest distance across 1.45 Å (B–O, the film's atom first); contacts within 1.17 times their covalent radii and 0.7 Å of both atoms' shortest: B–O 2.7 per nm² at 1.45–1.53 Å, Hf–O 5.4 per nm² at 2.04–2.18 Å, B–Nb 4.1 per nm² at 2.30–2.38 Å, B–Sc 1.4 per nm² at 2.45 Å", "structure": {"cell_A": [[4.818, 0.0, 0.0], [0.305, 15.264, 0.0], [0.0, 0.0, 48.0]], "symbols": "O O Sc Nb O O O O Nb Sc O O O O Sc Nb O O O O Nb Sc O O O O Sc Nb O O O O Nb Sc O O O O Sc Nb O O O O Nb Sc O O O O Sc Nb O O O O Nb Sc O O O O Sc Nb O O O O Nb Sc O O O O Sc Nb O O O O Nb Sc O O O O Sc Nb O O O O Nb Sc O O O O Sc Nb O O O O Nb Sc O O O O Sc Nb O O O O Nb Sc O O O O Sc Nb O O O O Nb Sc O O O O Sc Nb O O O O Nb Sc O O B Hf B B Hf B B Hf B B Hf B B Hf B B Hf B B Hf B B Hf B B Hf B B Hf B B Hf B B Hf B B Hf B B Hf B B Hf B B Hf B B Hf B B Hf B B Hf B B Hf B B Hf B B Hf B B Hf B B Hf B B Hf B B Hf B B Hf B B Hf B B Hf B B Hf B", "substrate_atoms": 144, "positions_from_the_learned_potential_A": [[1.34, 4.84, 6.89], [3.61, 2.81, 6.9], [4.84, 1.28, 7.55], [2.48, 3.82, 7.96], [1.36, 2.3, 8.53], [3.5, 0.25, 8.53], [3.54, 2.81, 9.67], [1.42, 4.83, 9.67], [2.44, 1.28, 10.17], [0.08, 3.82, 10.86], [3.68, 0.46, 11.3], [1.18, 2.09, 11.3], [1.23, 4.61, 12.56], [3.74, 3.02, 12.56], [0.03, 1.27, 12.95], [2.49, 3.82, 13.71], [1.4, 2.23, 14.15], [3.47, 0.31, 14.15], [3.52, 2.86, 15.35], [1.45, 4.78, 15.35], [2.43, 1.27, 15.79], [4.89, 3.82, 16.55], [3.69, 0.47, 16.94], [1.18, 2.07, 16.94], [1.23, 4.61, 18.23], [3.74, 3.02, 18.23], [0.03, 1.27, 18.62], [2.49, 3.82, 19.38], [1.4, 2.23, 19.83], [3.47, 0.31, 19.83], [3.52, 2.86, 21.02], [1.45, 4.78, 21.02], [2.43, 1.27, 21.47], [4.89, 3.82, 22.22], [3.69, 0.47, 22.62], [1.18, 2.07, 22.62], [1.25, 4.65, 23.78], [3.6, 2.93, 23.84], [4.83, 1.28, 24.22], [2.33, 3.65, 25.01], [0.84, 2.58, 25.52], [4.34, 15.21, 25.56], [3.09, 2.71, 26.65], [1.42, 4.99, 26.41], [2.26, 1.46, 28.26], [4.67, 3.83, 27.0], [4.22, 0.72, 28.21], [1.03, 3.03, 28.34], [1.45, 9.92, 6.89], [3.72, 7.9, 6.9], [4.94, 6.37, 7.55], [2.58, 8.91, 7.96], [1.46, 7.39, 8.53], [3.6, 5.34, 8.53], [3.64, 7.9, 9.67], [1.52, 9.92, 9.67], [2.54, 6.36, 10.17], [0.18, 8.9, 10.86], [3.78, 5.54, 11.3], [1.28, 7.18, 11.3], [1.33, 9.7, 12.56], [3.84, 8.11, 12.56], [0.13, 6.36, 12.95], [2.59, 8.9, 13.71], [1.5, 7.32, 14.15], [3.57, 5.4, 14.15], [3.62, 7.94, 15.35], [1.55, 9.86, 15.35], [2.54, 6.36, 15.79], [0.18, 8.9, 16.55], [3.79, 5.56, 16.94], [1.28, 7.16, 16.94], [1.33, 9.7, 18.23], [3.84, 8.11, 18.23], [0.13, 6.36, 18.62], [2.59, 8.9, 19.38], [1.5, 7.32, 19.83], [3.57, 5.4, 19.83], [3.62, 7.94, 21.02], [1.55, 9.86, 21.02], [2.54, 6.36, 21.47], [0.18, 8.9, 22.22], [3.79, 5.56, 22.62], [1.28, 7.16, 22.62], [1.34, 9.75, 23.82], [3.86, 8.09, 23.87], [0.17, 6.31, 24.22], [2.59, 8.93, 24.92], [1.54, 7.38, 25.44], [3.71, 5.18, 25.55], [3.7, 7.94, 26.55], [1.35, 9.94, 26.51], [2.64, 6.36, 26.94], [0.2, 8.87, 27.75], [3.87, 5.59, 28.3], [1.45, 7.12, 28.19], [1.55, 15.01, 6.89], [3.82, 12.99, 6.9], [5.04, 11.46, 7.55], [2.68, 14.0, 7.96], [1.57, 12.48, 8.53], [3.7, 10.43, 8.53], [3.75, 12.98, 9.67], [1.63, 15.01, 9.67], [2.64, 11.45, 10.17], [0.28, 13.99, 10.86], [3.89, 10.63, 11.3], [1.39, 12.26, 11.3], [1.43, 14.79, 12.56], [3.94, 13.19, 12.56], [0.23, 11.45, 12.95], [2.69, 13.99, 13.71], [1.6, 12.41, 14.15], [3.67, 10.49, 14.15], [3.72, 13.03, 15.35], [1.65, 14.95, 15.35], [2.64, 11.45, 15.79], [0.28, 13.99, 16.55], [3.89, 10.65, 16.94], [1.38, 12.25, 16.94], [1.43, 14.79, 18.23], [3.94, 13.19, 18.23], [0.23, 11.45, 18.62], [2.69, 13.99, 19.38], [1.6, 12.41, 19.83], [3.67, 10.49, 19.83], [3.72, 13.03, 21.02], [1.65, 14.95, 21.02], [2.64, 11.45, 21.47], [0.28, 13.99, 22.22], [3.89, 10.65, 22.62], [1.38, 12.25, 22.62], [1.62, 14.88, 23.92], [3.94, 13.14, 23.94], [0.26, 11.49, 24.26], [2.8, 14.14, 25.12], [1.52, 12.65, 25.67], [3.61, 10.54, 25.48], [3.8, 12.91, 26.9], [2.12, 15.2, 26.79], [2.58, 11.44, 27.01], [0.38, 14.37, 27.26], [3.4, 10.2, 28.27], [1.57, 12.14, 28.5], [2.17, 15.11, 41.11], [0.57, 2.01, 40.85], [2.99, 1.16, 40.66], [4.1, 0.76, 39.12], [2.02, 15.17, 38.73], [0.36, 2.09, 38.43], [1.45, 1.71, 36.99], [3.88, 0.84, 36.64], [1.78, 15.25, 36.29], [2.87, 14.87, 34.88], [1.18, 1.8, 34.53], [3.61, 0.93, 34.18], [4.69, 0.56, 32.78], [2.6, 14.96, 32.42], [0.92, 1.88, 32.08], [2.04, 1.47, 30.67], [4.45, 0.62, 30.27], [2.33, 15.06, 29.99], [2.89, 2.9, 41.11], [1.6, 5.07, 40.85], [4.01, 4.21, 40.66], [0.31, 3.82, 39.12], [2.74, 2.96, 38.73], [1.39, 5.14, 38.43], [2.47, 4.76, 36.99], [0.08, 3.9, 36.64], [2.5, 3.04, 36.29], [3.59, 2.66, 34.88], [2.21, 4.86, 34.52], [4.64, 4.0, 34.17], [0.91, 3.61, 32.77], [3.33, 2.74, 32.45], [1.96, 4.94, 32.03], [3.04, 4.52, 30.62], [0.73, 3.6, 30.29], [3.14, 2.78, 30.08], [3.91, 5.95, 41.11], [2.62, 8.12, 40.85], [0.22, 7.26, 40.66], [1.34, 6.87, 39.12], [3.77, 6.01, 38.73], [2.41, 8.19, 38.43], [3.49, 7.81, 36.99], [1.11, 6.95, 36.64], [3.52, 6.09, 36.29], [4.61, 5.71, 34.88], [3.23, 7.9, 34.51], [0.84, 7.03, 34.17], [1.93, 6.66, 32.74], [4.36, 5.79, 32.36], [3.0, 7.97, 32.03], [4.07, 7.61, 30.51], [1.68, 6.79, 30.26], [4.02, 5.8, 29.8], [4.93, 9.0, 41.11], [3.65, 11.17, 40.85], [1.24, 10.32, 40.66], [2.36, 9.92, 39.12], [4.79, 9.06, 38.73], [3.44, 11.24, 38.43], [4.52, 10.87, 36.99], [2.13, 10.0, 36.64], [4.55, 9.14, 36.29], [0.82, 8.76, 34.88], [4.26, 10.96, 34.52], [1.88, 10.1, 34.17], [2.97, 9.72, 32.75], [0.56, 8.85, 32.44], [4.02, 11.06, 32.05], [0.32, 10.69, 30.62], [2.8, 9.77, 30.27], [0.43, 8.98, 30.12], [1.14, 12.06, 41.11], [4.67, 14.22, 40.85], [2.27, 13.37, 40.66], [3.39, 12.97, 39.12], [1.0, 12.11, 38.73], [4.46, 14.3, 38.43], [0.73, 13.92, 36.99], [3.16, 13.06, 36.64], [0.76, 12.2, 36.29], [1.84, 11.82, 34.88], [0.47, 14.01, 34.53], [2.89, 13.15, 34.18], [3.97, 12.77, 32.76], [1.6, 11.92, 32.39], [5.03, 14.1, 32.06], [1.25, 13.75, 30.6], [3.73, 12.88, 30.38], [1.27, 12.08, 29.93]], "relaxed_positions_A": [[1.34, 4.84, 6.89], [3.61, 2.81, 6.9], [4.84, 1.28, 7.55], [2.48, 3.82, 7.96], [1.36, 2.3, 8.53], [3.5, 0.25, 8.53], [3.54, 2.81, 9.67], [1.42, 4.83, 9.67], [2.44, 1.28, 10.17], [0.08, 3.82, 10.86], [3.68, 0.46, 11.3], [1.18, 2.09, 11.3], [1.23, 4.61, 12.56], [3.74, 3.02, 12.56], [0.03, 1.27, 12.95], [2.49, 3.82, 13.71], [1.4, 2.23, 14.15], [3.47, 0.31, 14.15], [3.52, 2.86, 15.35], [1.45, 4.78, 15.35], [2.43, 1.27, 15.79], [4.89, 3.82, 16.55], [3.69, 0.47, 16.94], [1.18, 2.07, 16.94], [1.23, 4.61, 18.23], [3.74, 3.02, 18.23], [0.03, 1.27, 18.62], [2.49, 3.82, 19.38], [1.4, 2.23, 19.83], [3.47, 0.31, 19.83], [3.52, 2.86, 21.02], [1.45, 4.78, 21.02], [2.43, 1.27, 21.47], [4.89, 3.82, 22.22], [3.69, 0.47, 22.62], [1.18, 2.07, 22.62], [1.24, 4.65, 23.74], [3.59, 2.92, 23.82], [4.81, 1.26, 24.25], [2.32, 3.64, 25.0], [0.83, 2.58, 25.51], [4.26, 15.26, 25.55], [3.06, 2.79, 26.63], [1.34, 5.06, 26.27], [2.3, 1.6, 28.37], [4.66, 3.88, 27.02], [4.23, 0.93, 28.2], [1.08, 3.22, 28.34], [1.45, 9.92, 6.89], [3.72, 7.9, 6.9], [4.94, 6.37, 7.55], [2.58, 8.91, 7.96], [1.46, 7.39, 8.53], [3.6, 5.34, 8.53], [3.64, 7.9, 9.67], [1.52, 9.92, 9.67], [2.54, 6.36, 10.17], [0.18, 8.9, 10.86], [3.78, 5.54, 11.3], [1.28, 7.18, 11.3], [1.33, 9.7, 12.56], [3.84, 8.11, 12.56], [0.13, 6.36, 12.95], [2.59, 8.9, 13.71], [1.5, 7.32, 14.15], [3.57, 5.4, 14.15], [3.62, 7.94, 15.35], [1.55, 9.86, 15.35], [2.54, 6.36, 15.79], [0.18, 8.9, 16.55], [3.79, 5.56, 16.94], [1.28, 7.16, 16.94], [1.33, 9.7, 18.23], [3.84, 8.11, 18.23], [0.13, 6.36, 18.62], [2.59, 8.9, 19.38], [1.5, 7.32, 19.83], [3.57, 5.4, 19.83], [3.62, 7.94, 21.02], [1.55, 9.86, 21.02], [2.54, 6.36, 21.47], [0.18, 8.9, 22.22], [3.79, 5.56, 22.62], [1.28, 7.16, 22.62], [1.35, 9.77, 23.83], [3.85, 8.08, 23.84], [0.2, 6.29, 24.29], [2.62, 8.97, 24.93], [1.5, 7.47, 25.48], [3.67, 5.19, 25.5], [3.73, 7.89, 26.49], [1.48, 9.95, 26.58], [2.63, 6.36, 26.87], [0.33, 8.73, 27.68], [3.82, 5.65, 28.28], [1.49, 7.03, 28.22], [1.55, 15.01, 6.89], [3.82, 12.99, 6.9], [5.04, 11.46, 7.55], [2.68, 14.0, 7.96], [1.57, 12.48, 8.53], [3.7, 10.43, 8.53], [3.75, 12.98, 9.67], [1.63, 15.01, 9.67], [2.64, 11.45, 10.17], [0.28, 13.99, 10.86], [3.89, 10.63, 11.3], [1.39, 12.26, 11.3], [1.43, 14.79, 12.56], [3.94, 13.19, 12.56], [0.23, 11.45, 12.95], [2.69, 13.99, 13.71], [1.6, 12.41, 14.15], [3.67, 10.49, 14.15], [3.72, 13.03, 15.35], [1.65, 14.95, 15.35], [2.64, 11.45, 15.79], [0.28, 13.99, 16.55], [3.89, 10.65, 16.94], [1.38, 12.25, 16.94], [1.43, 14.79, 18.23], [3.94, 13.19, 18.23], [0.23, 11.45, 18.62], [2.69, 13.99, 19.38], [1.6, 12.41, 19.83], [3.67, 10.49, 19.83], [3.72, 13.03, 21.02], [1.65, 14.95, 21.02], [2.64, 11.45, 21.47], [0.28, 13.99, 22.22], [3.89, 10.65, 22.62], [1.38, 12.25, 22.62], [1.58, 14.84, 23.91], [3.98, 13.17, 23.94], [0.29, 11.54, 24.32], [2.75, 14.09, 25.15], [1.65, 12.51, 25.66], [3.72, 10.51, 25.48], [3.92, 12.89, 26.85], [2.08, 15.1, 26.76], [2.79, 11.38, 27.1], [0.26, 14.54, 27.29], [3.61, 10.04, 28.2], [2.01, 12.01, 28.79], [2.16, 15.16, 41.13], [0.56, 2.07, 40.88], [2.98, 1.21, 40.69], [4.1, 0.82, 39.15], [2.01, 15.22, 38.76], [0.35, 2.14, 38.46], [1.44, 1.76, 37.02], [3.87, 0.9, 36.67], [1.77, 15.3, 36.32], [2.86, 14.92, 34.91], [1.18, 1.85, 34.56], [3.6, 0.99, 34.21], [4.66, 0.62, 32.8], [2.58, 15.02, 32.43], [0.92, 1.95, 32.11], [2.02, 1.54, 30.7], [4.42, 0.69, 30.29], [2.32, 15.13, 29.99], [2.88, 2.95, 41.13], [1.59, 5.12, 40.88], [4.0, 4.26, 40.69], [0.3, 3.87, 39.15], [2.73, 3.01, 38.76], [1.38, 5.19, 38.46], [2.46, 4.82, 37.02], [0.07, 3.95, 36.67], [2.49, 3.09, 36.32], [3.58, 2.71, 34.91], [2.2, 4.92, 34.55], [4.64, 4.06, 34.2], [0.89, 3.67, 32.79], [3.32, 2.81, 32.46], [1.95, 5.0, 32.06], [3.03, 4.58, 30.66], [0.73, 3.64, 30.31], [3.13, 2.85, 30.11], [3.9, 6.01, 41.13], [2.61, 8.17, 40.88], [0.21, 7.32, 40.69], [1.33, 6.92, 39.15], [3.76, 6.06, 38.76], [2.4, 8.25, 38.46], [3.48, 7.87, 37.02], [1.1, 7.0, 36.67], [3.51, 6.15, 36.32], [4.6, 5.77, 34.91], [3.23, 7.96, 34.54], [0.84, 7.09, 34.19], [1.92, 6.72, 32.76], [4.35, 5.85, 32.37], [2.99, 8.05, 32.05], [4.05, 7.68, 30.52], [1.67, 6.87, 30.29], [3.94, 5.87, 29.79], [4.93, 9.06, 41.13], [3.64, 11.23, 40.88], [1.23, 10.37, 40.69], [2.35, 9.98, 39.15], [4.78, 9.12, 38.76], [3.43, 11.3, 38.46], [4.51, 10.92, 37.02], [2.12, 10.06, 36.67], [4.54, 9.2, 36.32], [0.81, 8.82, 34.91], [4.25, 11.01, 34.54], [1.86, 10.15, 34.19], [2.95, 9.77, 32.74], [0.56, 8.9, 32.44], [3.99, 11.12, 32.03], [0.31, 10.74, 30.65], [2.77, 9.83, 30.21], [0.45, 9.03, 30.11], [1.13, 12.11, 41.13], [4.66, 14.28, 40.88], [2.26, 13.42, 40.69], [3.38, 13.03, 39.15], [0.99, 12.17, 38.76], [4.45, 14.35, 38.46], [0.72, 13.97, 37.02], [3.15, 13.11, 36.67], [0.75, 12.25, 36.32], [1.83, 11.87, 34.91], [0.45, 14.07, 34.55], [2.88, 13.2, 34.2], [3.94, 12.83, 32.76], [1.57, 11.97, 32.41], [5.0, 14.17, 32.07], [1.19, 13.82, 30.6], [3.64, 12.95, 30.35], [1.16, 12.15, 29.96]], "largest_force_eV_per_A": 0.073}, "notes_on_the_results": {"warnings": ["The joined cell has rearranged, moving an atom of Nb in ScNbO₄ by 1.3 Å, and another search could end elsewhere.", "The crystals have begun to react or mix, and the values include that. These atoms have lost at least half of their shortest bonds to their own crystal, and are bonded to the other: 1 O of ScNbO₄ (from Sc to B)."]}, "run_times": ["structure search with the learned potential PET-MAD and D3 (234 atoms): 585 s on 16 vCPUs (AMD EPYC).", "r²SCAN+rVV10 potentials and edges of a bulk crystal in our DFT code (12 atoms): 5 s on 16 vCPUs (AMD EPYC).", "HSE06 band edges of a bulk crystal in our DFT code (12 atoms): 7 s on 16 vCPUs (AMD EPYC).", "r²SCAN+rVV10 relaxation of a slab in our DFT code, 3 runs (90 to 234 atoms): 147 to 2,868 s each on 16 vCPUs (AMD EPYC, Intel Xeon).", "r²SCAN+rVV10 single point of a slab in our DFT code (234 atoms): 292 s on 60 vCPUs (AMD EPYC).", "r²SCAN+rVV10 single point of a slab in our DFT code, 2 runs (90 to 144 atoms): 107 to 138 s each on 16 vCPUs (AMD EPYC)."]}